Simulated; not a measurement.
{"formula": "Ba3HfRu2O9", "space_group": "P6_3/mmc", "property": "a calculation that gave no result", "of": {"calculation": "the electrons' response", "settings": {"functional": "hse06"}}, "method": {"name": "the electrons' response in HSE06, for the crystal as relaxed in r²SCAN", "program": "dft"}, "notes": ["The remaining notes are on the crystal's structure and ground state.", "Without a U, r²SCAN can turn an insulating oxide or halide with moments into a metal.", "The magnetic orders were compared without spin–orbit coupling, which is strong on Ru, and can change which is lowest.", "r²SCAN can give a metal moments that are too large, or that the real one lacks, and can choose the wrong order."], "structure": {"cell": {"a": 5.791, "c": 14.282}, "sites": [["Ba", "2b", 0, 0, 0.25], ["Ba", "4f", "1/3", "2/3", 0.0912], ["Hf", "2a", 0, 0, 0], ["Ru", "4f", "1/3", "2/3", 0.6634], ["O", "6h", 0.5111, 0.0222, 0.25], ["O", "12k", 0.1695, 0.339, 0.5828]], "relaxed_in": "r²SCAN", "starting_structure": "a guess, made by putting other elements into another crystal's structure, and relaxing or resizing it with learned potentials"}, "ground_state": {"method": "r²SCAN", "program": "dft", "energy_above_hull_meV_per_atom": 8, "magnetic_order": "antiferromagnetic"}, "notes_on_the_results": {"notes": ["It was stopped before it finished."]}, "run_times": {"this_calculation": ["HSE06 single point (60 atoms, 12 k-points, spin-polarised): 4.4 min on 16 vCPUs (AMD EPYC).", "HSE06 DFPT permittivity and Born charges with their ground state, unfinished (60 atoms, 12 k-points, spin-polarised): 10 h on 32 vCPUs (Intel Xeon).", "Together these used 321 vCPU-hours."]}}